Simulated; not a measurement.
{"formula": "AuAlSe2", "space_group": "Ibam", "property": "band gap", "method": {"name": "HSE06, without phonons or spin–orbit coupling, but for the values that name the coupling", "program": "dft", "known_error": "In our tests on 150 semiconductors to which it gave 1 to 4 eV, HSE06 missed the measured gap by 0.3 eV on average, and was up to about 1 eV too narrow in ionic ones."}, "notes": ["HSE06's band edges were sought on its k-mesh, at points where the ground state's bands lie at or near their edges, and where its own levels pointed to a narrower gap. So a place that symmetry doesn't fix is usually taken from those bands, and is only rough.", "The change that spin–orbit coupling makes to the gap is from HSE06 made self-consistent with it.", "In our tests on 16 gaps under 4 eV, HSE06 with the coupling was 0.2 eV narrower than measured on average, and it can be 1 eV narrower in an ionic crystal.", "Coordinates of k are in the reciprocal axes of the conventional cell."], "caution": "The crystal's structure or ground state is in some doubt; see the notes after the results.", "structure": {"cell": {"a": 6.598, "b": 9.407, "c": 6.189}, "sites": [["Au", "4c", 0, 0, 0], ["Al", "4b", 0.5, 0, 0.25], ["Se", "8j", 0.1911, 0.3551, 0]], "relaxed_in": "r²SCAN+rVV10", "starting_structure": "a guess, made by putting other elements into another crystal's structure, and relaxing or resizing it with learned potentials"}, "values": {"band_gap_eV": 2.03, "gap_type": "indirect", "valence_top_at": "zone-boundary point k = (0, 1, 0)", "conduction_bottom_at": "near k = (0, 0.19, 0)", "least_direct_gap_eV": 2.15, "least_direct_gap_at": "zone-boundary point k = (0, 1, 0)", "band_gap_with_spin_orbit_eV": 1.9, "least_direct_gap_with_spin_orbit_eV": 1.99}, "ground_state": {"method": "r²SCAN+rVV10", "program": "dft", "energy_above_hull_meV_per_atom": 1, "band_gap_eV": 1.61, "band_gap_with_spin_orbit_eV": 1.48, "magnetic_order": "none"}, "notes_on_the_results": {"notes": ["The remaining notes are on the crystal's structure and ground state.", "Only estimates put some other structures of this formula higher, so one may still be lower. They rest partly on a stored DFT result in the DFT code's r²SCAN+D4, shifted by a fit to the scale of the DFT code's r²SCAN+rVV10, and partly on a structure that a learned potential relaxed, and DFT didn't."]}, "run_times": {"this_property": ["HSE06 single point with band energies, 2 runs (8 atoms): 10 s (3×3×3 k-mesh, bands at 2 k-points) and 17 s (48 k-points, bands at 3 k-points) on 16 vCPUs (AMD EPYC).", "HSE06+SOC single point with band energies (8 atoms, 3×3×3 k-mesh, bands at 2 k-points): 63 s on 16 vCPUs (AMD EPYC).", "Together these used 24 vCPU-minutes."]}}